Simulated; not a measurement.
{"formula": "LaSc2Ni9", "space_group": "R-3m", "property": "magnetocrystalline anisotropy and orbital moments", "method": {"name": "r²SCAN with spin–orbit coupling, in the projected form, by second variation, summed by tetrahedra, without the spins' canting", "program": "dft", "known_error": "On 20 ferromagnetic metals in our tests, given their measured structures and orders, it had the measured easy direction for 16 and the anisotropy constant within a factor of two for 10, but another order can reverse its sign. r²SCAN has no unique form for spins that can tilt. On 60 random magnets with small cells, in the DFT code but with smearing, older PAW data and coarser k-meshes, the spin–orbit part in its multicollinear form, which we trust less, differed from the projected form's by a median of 21%, and had the other sign for 6."}, "notes": ["The anisotropy is for 0 K, and includes the dipolar energy. We haven't tested the orbital moments against measurements.", "An element's sites are numbered as they come in the structure."], "caution": "The crystal's structure or ground state is in some doubt; see the notes after the results.", "structure": {"cell": {"a": 4.887, "c": 23.682}, "sites": [["La", "3a", 0, 0, 0], ["Sc", "6c", 0, 0, 0.1425], ["Ni", "3b", 0, 0, 0.5], ["Ni", "6c", 0, 0, 0.3334], ["Ni", "18h", 0.1648, 0.8352, 0.2474]], "relaxed_in": "r²SCAN", "starting_structure": "a guess, made by putting other elements into a known structure and scaling its cell"}, "values": {"anisotropy_constant_MJ_per_m3": -0.099, "anisotropy_energy_meV_per_magnetic_atom": -0.011, "easy_plane_at_right_angles_to": "c", "direction_is_clear_of_the_k_point_error": true, "spin_magnetisation_T": 0.11, "orbital_moments_μB": {"spins along c": {"La": -0.005, "Sc": -0.003, "Ni1": 0.013, "Ni2": 0.015, "Ni3": 0.018}, "spins along a": {"La": -0.004, "Sc": -0.003, "Ni1": 0.014, "Ni2": 0.02, "Ni3": 0.018}}}, "ground_state": {"method": "r²SCAN", "program": "dft", "energy_above_hull_meV_per_atom": 0, "magnetic_order": "ferromagnetic"}, "notes_on_the_results": {"notes": ["Spin–orbit coupling is added to the collinear state by second variation. In r²SCAN the spin moments within atomic spheres are La −0.05, Sc −0.08, Ni1 0.26, Ni2 0.22, Ni3 0.26 μB.", "The spins lie in the plane at right angles to c. Along c they cost 0.0113 meV per magnetic atom more, so K = −0.099 MJ/m³, to within about 0.022 from the k-points and how they are summed.", "In meV per magnetic atom, the energy along a less that along c is made of −0.0065 from spin–orbit coupling in second variation with smearing, −0.0049 from removing the smearing and +0.0001 from the dipolar fields between the atoms (without a sample's shape). Half the change in each element's spin–orbit energy is La +0.0050, Sc −0.0002, Ni −0.0111. That splits what two elements cause together equally between them, and would add up to the first part if second order were exact. The shares leave out what removing the smearing adds, so they are at best a rough guide to which element causes the anisotropy.", "Orbital moments are means over a site's atoms, projected on orthogonalised (Löwdin) atomic orbitals, in second variation, and positive where parallel to the atom's spin.", "The anisotropy field 2|K|/M would be 2.24 T, but no field, magnetic hardness or energy product is given as a value where μ₀M is under 0.2 T.", "The dipolar part is summed over the spin density of the run without spin–orbit coupling. It leaves out each atom's field on itself, taking an atom to be all the points that lie nearest to it. With touching spheres as the atoms, it would be +0.0002 meV per magnetic atom, in place of +0.0001.", "In its projected form, r²SCAN sees the spin density only along the direction that is being tested, so a tilt of the spins away from that direction has no exchange field. Symmetry lets the spins cant when they lie along some of these directions. The projected form leaves out the energy of that canting, which can exceed the whole anisotropy, and reverse its sign.", "The finest k-mesh has 2,048 points. The directions' energies are summed on it by tetrahedra, which have no smearing but converge more slowly with the k-mesh. The density, the spin and orbital moments and the elements' shares have a Gaussian smearing of 0.1 eV. The PAW data and the cutoff, of 528 eV, are the defaults of the DFT code.", "The remaining notes are on the crystal's structure and ground state.", "DFT often gives a metal weak moments that the real one lacks, so this one's may not be real."]}, "run_times": {"this_property": ["r²SCAN single point (12 atoms, 256 k-points, spin-polarised): 84 s on 4 vCPUs (Intel Xeon).", "NumPy and SciPy, dipolar sum over the spin density: 13 s on 4 vCPUs (Intel Xeon).", "r²SCAN single point with force-theorem magnetic anisotropy, continued from the converged state (12 atoms, 256 k-points, 2,048-point k-mesh for the non-self-consistent bands, spin-polarised): 11 min on 4 vCPUs (Intel Xeon).", "Together these used 51 vCPU-minutes."]}}